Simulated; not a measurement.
{"property": "energy of slip along a plane", "host": "Ge", "host_structure": "diamond-cubic", "slip": "slip by 1/6[1 1 -2] on (1 1 1), in the glide set", "condition": "−3% of normal strain", "series": ["The slip by 1/6[1 1 -2] on (1 1 1), in the glide set in diamond-cubic Ge, by normal strain"], "definition": "It's the generalised stacking-fault energy: the excess over the perfect crystal, for each unit of area, as the crystal above a plane slips on that below. Its highest value is the unstable fault energy, and isn't a dislocation's Peierls barrier. On the straight path the atoms and the cell relax only along the normal. No atom relaxes along the vector, and the plane keeps its smallest cell, so a lower route may exist. The strain lies along the normal, with the plane's lattice held. Every functional's energy is at r²SCAN's constant normal stress, and counts the work done against that, which is most of the strain's effect, so their agreement on it says little.", "method": "r²SCAN, with plane waves and PAW, in a leaning periodic cell of 14 atoms with no vacuum, and one slip plane in its 22 Å. The learned potential PET-MAD mapped 99 shifts, up to 0.8 Å to either side of the straight path, in the unstrained neutral crystal. It found no route over 4% lower, and r²SCAN's top fell by under 2% when it was shaken and freed sideways. The plane waves faded out smoothly about a cutoff of 360 eV, with Gaussian smearing of 0.05 eV, and energies are taken to zero width. It was relaxed on 7×7×2 (generalised) k-points, and its energy is on 12×12×3 (generalised). The DFT code's search for lower electronic states ran on each final structure, and included magnetic ones. HSE06, PBEsol and LDA repeated the highest points and the end as single points on r²SCAN's structures, at 300, 300 and 300 eV. The structures were scaled by 1.000 for PBEsol and 0.991 for LDA, which brings the pure host to that functional's own volume. HSE06 took the coarser mesh, and its energies add r²SCAN's change from that to the finer one. There is no spin–orbit coupling, and no vibration or temperature. Neighbours are listed out to 3.00 Å, or to 1.22 times the nearest one's distance if that is more.", "known_errors": "The energy of slip hasn't been checked against measurements. Cells half as long again moved six curves' tops by 0.3% on average. A search on a wider grid, with about four times the points, found no lower unbroken path for any of 20 curves drawn at random. The effect of strain or of carriers hasn't been checked against measurements.", "geometry_r2SCAN": {"vector_in_the_printed_cells_ang": [2.007, 1.159, 0.0], "its_length_ang": 2.318, "gap_between_the_atomic_planes_ang": 0.767}, "straight_path": {"highest_energy_mJ_per_m2": {"r2SCAN": 1821, "HSE06": 1897, "PBEsol": 1659, "LDA": 1718}, "agreement": "The methods agree on the sign. They span 238, or 13% of their mean size.", "its_share_of_the_vector": 0.5, "steepest_slope_r2SCAN_GPa": 25.53, "curve_r2SCAN": {"share_of_the_vector": [0.1, 0.2, 0.3, 0.4, 0.5, 0.6, 0.7, 0.8, 0.9, 1.0], "energy_mJ_per_m2": [281, 846, 1359, 1694, 1821, 1717, 1406, 909, 374, 102], "restoring_stress_GPa": [20.95, 24.13, 18.32, 9.99, 0.54, -9.15, -17.31, -22.91, -20.58, 0.0], "expansion_along_the_normal_ang": [0.02, 0.09, 0.16, 0.24, 0.26, 0.23, 0.17, 0.12, 0.06, 0.05], "gap_on_the_mesh_eV": [0.08, 0.0, 0.0, 0.0, 0.0, 0.0, 0.0, 0.0, 0.08, 0.1], "shortest_distance_across_the_plane_ang": ["Ge–Ge 2.36", "Ge–Ge 2.32", "Ge–Ge 2.31", "Ge–Ge 2.31", "Ge–Ge 2.31", "Ge–Ge 2.31", "Ge–Ge 2.31", "Ge–Ge 2.32", "Ge–Ge 2.36", "Ge–Ge 2.45"]}, "at_the_highest_point_r2SCAN": {"on_the_coarser_mesh_mJ_per_m2": 1798, "nearest_inequivalent_atoms": [{"element": "Ge", "height_ang": -3.71, "neighbours_ang": "1 Ge at 2.414, 3 Ge at 2.437", "bader_charge_e": 0.02}, {"element": "Ge", "height_ang": -2.96, "neighbours_ang": "1 Ge at 2.386, 3 Ge at 2.437", "bader_charge_e": 0.03}, {"element": "Ge", "height_ang": -0.57, "neighbours_ang": "2 Ge at 2.310, 1 Ge at 2.386", "bader_charge_e": -0.04}], "cell_ang": [[4.014, 0.0, 0.0], [2.007, 3.476, 0.0], [-1.004, 1.738, 22.513]], "atoms_ang": ["Ge 2.007 1.159 0.314", "Ge 2.007 1.159 2.727", "Ge 4.014 2.317 3.482", "Ge 4.014 2.317 5.896", "Ge 2.007 3.476 6.648", "Ge 2.007 3.476 9.034", "Ge 3.011 1.738 10.178", "Ge 3.011 1.738 12.564", "Ge 1.004 2.897 13.317", "Ge 1.004 2.897 15.731", "Ge 3.011 4.056 16.486", "Ge 3.011 4.056 18.898", "Ge 3.011 1.738 19.656", "Ge 3.011 1.738 22.069"]}}, "energy_at_the_straight_path's_end_mJ_per_m2": {"r2SCAN": 102, "HSE06": 89.3, "PBEsol": 90.1, "LDA": 92.2}, "perfect_crystal_r2SCAN": {"space_group": "Fd-3m (227)", "unstrained_cell_to_which_the_indices_refer": {"a_ang": 5.677, "b_ang": 5.677, "c_ang": 5.677, "alpha": 90.0, "beta": 90.0, "gamma": 90.0}, "bulk_modulus_at_fixed_shape_and_sites_GPa": 72, "unstrained_gap_eV": 0.36, "stress_xx_yy_zz_GPa_tension_positive": [-1.0, -1.0, -5.2], "atoms": [{"element": "Ge", "neighbours_ang": "1 Ge at 2.412, 3 Ge at 2.441", "bader_charge_e": 0.0}]}, "run_times": ["r²SCAN relaxation of the perfect crystal, in the DFT code (2 atoms): 8 s on 8 vCPUs (AMD EPYC).", "a search of paths of slip on the learned potential PET-MAD (8 atoms): 23 s on 16 vCPUs (AMD EPYC).", "r²SCAN single points of the perfect crystal, in the DFT code (14 atoms): 72 s on 8 vCPUs (AMD EPYC 9755).", "r²SCAN relaxations and single points along a slip, in the DFT code, 2 runs (14 atoms): 173 to 781 s each on 16 vCPUs (AMD EPYC 9755).", "HSE06 single points on r²SCAN's structures, in the DFT code (14 atoms): 409 s on 16 vCPUs (AMD EPYC 9755).", "PBEsol search for the perfect crystal's volume, in the DFT code (2 atoms): 3 s on 8 vCPUs (AMD EPYC).", "PBEsol single points on r²SCAN's structures, in the DFT code (14 atoms): 89 s on 16 vCPUs (AMD EPYC 9755).", "LDA search for the perfect crystal's volume, in the DFT code (2 atoms): 4 s on 8 vCPUs (AMD EPYC).", "LDA single points on r²SCAN's structures, in the DFT code (14 atoms): 130 s on 16 vCPUs (AMD EPYC 9755)."]}